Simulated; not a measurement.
{"material": "P6₃/mmc Be(10-10) on R-3c GaBO₃(10-14)", "family": "metals on semiconductors and insulators", "design": {"substrate": "GaBO3", "film": "Be", "fit": 1}, "method": "One abrupt interface between two stoichiometric slabs in vacuum, at 0 K, with the film strained to the substrate. Indices are on the axes of each space group's standard setting. Each crystal was relaxed beforehand in r²SCAN+rVV10 in VASP. The learned potential PET-MAD ranked its faces and endings, and with D3 chose the arrangement, and but for magnetic metals and some other magnets set the film's thinning and inner displacements and each slab's far face, which DFT holds as they are. r²SCAN+rVV10 in our DFT code (PAW, 480 eV, dipole correction) relaxed up to 6 Å on each side of the interface, and the same atoms of each slab alone, for up to three pairs of endings. The values are those of the pair with the highest work of separation less the cost of its two cuts, which is the potential's less what the bare slabs gain in DFT. Band edges are those of the unstrained bulk crystals in HSE06, plus any spin–orbit shift from r²SCAN in VASP, lined up by the atoms' potentials in each slab's middle, and followed to the interface along any field there.", "check_against_measurements": {"summary": "The barriers were compared with published measurements on 249 pairs, whatever face was measured and with a pair's two barriers related by its measured gap, and were 0.45 eV off for electrons and 0.53 for holes (root mean square), with the largest misses on wide gaps. Their differences between two substrates under one metal beat predicting none, though for electrons only narrowly without the gaps of over 5 eV, but those between two metals on one substrate didn't: they were 0.44 eV off against 0.38, though 70% of those measured at 0.2 eV or more had the right sign. The works were compared with those of 62 pairs, mostly from liquid drops on ceramics or glass and then raised by 28% (the median by which the solid metals' calculated surface energies exceed their liquids' measured surface tensions), and were 0.76 J/m² too high on average, most of all on nitrides, SiC and diamond, and their differences were worse than predicting none (1.04 against 0.54 J/m²). The dipole is unchecked. Where two metals' barriers were calculated to differ by 0.65 eV or more, the measured difference was typically a third of that, so a ranking of metals is the calculation's, and may not hold in real contacts. The 25 electron barriers that were calculated at 0.6 eV or less, with 1.5 eV or more for holes, were 0.5 eV too low on average. About a fifth of the library was added after this comparison: most of its magnets, ordered alloys and semimetals, every crystal of over 24 atoms, and those with Pr, Nd or a noble gas. Eleven electron barriers with those metals, seven of them Cr's, were then 0.77 eV off, or 0.43 without Cr on BN, which was 2.2 eV too low. Three more were stopped unfinished.", "properties": {"electron barrier": {"bar": "missed, with an error in a change of substrate of 0.63 eV, against a bar of 0.40 and 1.31 for predicting no change", "least_change_taken_as_resolved": "0.65 eV"}, "hole barrier": {"bar": "missed, with an error in a change of substrate of 0.80 eV, against a bar of 0.40 and 1.71 for predicting no change", "least_change_taken_as_resolved": "0.8 eV"}}, "failed": {"a barrier's change between two metals on one substrate": "an error of 0.44 eV, against a bar of 0.40 and 0.38 for predicting no change", "work of separation": "an error in a change of 1.04 J/m², against a bar of 0.45 and 0.54 for predicting no change"}}, "known_limit": "Against measurements of liquid metals on crystals with a gap, this method's works of separation did worse than predicting no change. They are those of ideal, clean faces, and can be many times the measured ones, above all on diamond, SiC and nitrides. Our DFT code often warns that a k-mesh, which is shifted off Γ, lacks the crystal's symmetry. For 107 bulk crystals with that warning, the HSE06 gaps were within 0.1 eV of VASP's. Its effect on the slabs is untested.", "warnings": ["Nothing tests how far the two crystals would react in time, or whether this interface could be grown. Other faces, endings or oxygen contents can give very different values."], "substrate": {"formula": "GaBO3", "space_group": "R-3c", "lattice_lengths_A": [4.572, 4.572, 14.143], "face": "(10-14)", "cells_in_the_ending": 1, "outer_planes_before_relaxing": "O₂, Ga₂B₂O₂ at 0.8 Å, O₂ at 1.6 Å, O₂ at 2.6 Å", "on_the_relaxed_bare_face": "each element's outermost atom lies at a depth of 0.0 Å for O, 0.7 Å for B and 0.9 Å for Ga", "hse06_gap_eV": 6.31, "r2scan_rvv10_gap_without_spin_orbit_coupling_eV": 5.06, "spin_orbit_coupling_included": true, "bare_ionisation_energy_eV": 9.39, "bare_electron_affinity_eV": 3.08}, "film": {"formula": "Be", "space_group": "P6_3/mmc", "lattice_lengths_A": [2.261, 2.261, 3.574], "face": "(10-10)", "cells_in_the_ending": 1, "outer_planes_before_relaxing": "Be, Be at 0.7 Å, Be at 2.0 Å, Be at 2.6 Å", "note": "The lattice lengths are the unstrained crystal's, and the bare levels the strained film's.", "bare_work_function_eV": 4.52}, "fit": "4 cells of Be(10-10) on 1 of GaBO₃(10-14), with [1-210] along [1-210], in 32.4 Å² and 118 atoms; the film is strained by +1.1% and −1.0% in the plane and −0.1% along its normal", "values": {"electron_barrier_eV": 1.25, "hole_barrier_eV": 5.06, "work_of_separation_J_per_m2": 1.1, "shortest_distance_across_A": 1.64, "interface_dipole_eV": 0.19}, "standard_errors": {}, "definitions": {"electron_barrier_eV": "The substrate's conduction edge less the Fermi level.", "hole_barrier_eV": "The Fermi level less the substrate's valence edge.", "work_of_separation_J_per_m2": "The energy to part the interface into two relaxed slabs, with the film still strained.", "shortest_distance_across_A": "The shortest distance between an atom of the substrate and one of the film.", "interface_dipole_eV": "How far joining raises the film's levels against the substrate's, from where a common vacuum level puts them."}, "search": ["the learned potential PET-MAD, with D3's dispersion, relaxed 32 placings, and has a work of separation of 1.50 J/m² for this one", "GaBO₃ ends, before relaxing and in one cell of its face, in O₂, Ga₂B₂O₂ at 0.8 Å, O₂ at 1.6 Å, O₂ at 2.6 Å", "Be ends, before relaxing and in one cell of its face, in Be, Be at 0.7 Å, Be at 2.0 Å, Be at 2.6 Å"], "other_endings": [], "bonding": "shortest distance across 1.64 Å (Be–O, the film's atom first); contacts within 1.17 times their covalent radii and 0.7 Å of both atoms' shortest: Be–O 6.2 per nm² at 1.64 Å", "structure": {"cell_A": [[4.572, 0.0, 0.0], [0.0, 7.078, 0.0], [0.0, 0.0, 43.2]], "symbols": "O O Ga Ga B B O O O O O O Ga Ga B B O O O O O O Ga Ga B B O O O O O O Ga Ga B B O O O O O O Ga Ga B B O O O O O O Ga Ga B B O O O O O O Ga Ga B B O O O O Be Be Be Be Be Be Be Be Be Be Be Be Be Be Be Be Be Be Be Be Be Be Be Be Be Be Be Be Be Be Be Be Be Be Be Be Be Be Be Be Be Be Be Be Be Be Be Be", "substrate_atoms": 70, "positions_from_the_learned_potential_A": [[1.49, 4.34, 6.84], [3.08, 0.8, 6.84], [4.49, 7.06, 7.75], [0.08, 3.52, 7.75], [2.36, 1.7, 7.54], [2.21, 5.24, 7.54], [0.96, 1.72, 7.51], [3.61, 5.26, 7.51], [3.01, 2.64, 8.38], [1.56, 6.18, 8.38], [3.87, 0.25, 9.55], [0.7, 3.79, 9.55], [2.31, 2.92, 10.26], [2.26, 6.46, 10.26], [0.0, 4.7, 10.31], [4.57, 1.16, 10.31], [3.2, 4.7, 10.26], [1.37, 1.16, 10.26], [0.69, 5.59, 11.09], [3.88, 2.05, 11.09], [1.6, 3.22, 12.13], [2.97, 6.76, 12.13], [4.57, 5.88, 12.93], [4.57, 2.34, 12.93], [2.29, 0.57, 12.93], [2.29, 4.11, 12.93], [0.91, 0.57, 12.93], [3.66, 4.11, 12.93], [2.97, 1.46, 13.72], [1.6, 5.0, 13.72], [3.88, 6.18, 14.77], [0.69, 2.64, 14.77], [2.29, 1.76, 15.56], [2.29, 5.3, 15.56], [4.57, 3.53, 15.56], [4.57, 7.07, 15.56], [3.19, 3.53, 15.56], [1.38, 7.07, 15.56], [0.69, 4.42, 16.36], [3.88, 0.88, 16.36], [1.6, 2.05, 17.41], [2.97, 5.59, 17.41], [4.57, 4.71, 18.2], [4.57, 1.17, 18.2], [2.29, 6.48, 18.2], [2.29, 2.94, 18.2], [0.91, 6.48, 18.2], [3.66, 2.94, 18.2], [2.97, 0.29, 19.0], [1.6, 3.83, 19.0], [3.89, 5.0, 20.09], [0.68, 1.46, 20.09], [2.29, 0.61, 20.78], [2.29, 4.15, 20.78], [0.0, 2.37, 20.85], [4.57, 5.91, 20.85], [3.2, 2.37, 20.91], [1.37, 5.91, 20.91], [0.71, 3.27, 21.63], [3.86, 6.81, 21.63], [1.59, 0.87, 22.77], [2.98, 4.41, 22.77], [0.04, 3.61, 23.39], [4.53, 0.07, 23.39], [2.35, 5.33, 23.57], [2.22, 1.79, 23.58], [0.97, 5.37, 23.63], [3.6, 1.84, 23.63], [3.12, 6.22, 24.3], [1.45, 2.68, 24.3], [3.42, 4.35, 36.36], [2.28, 6.11, 35.81], [4.57, 4.34, 34.46], [3.43, 6.11, 33.87], [3.43, 4.34, 32.53], [2.28, 6.11, 31.93], [4.57, 4.34, 30.61], [3.43, 6.11, 29.99], [3.43, 4.33, 28.68], [2.3, 6.12, 28.04], [4.56, 4.34, 26.73], [3.37, 6.15, 25.92], [3.42, 0.81, 36.36], [2.28, 2.57, 35.81], [4.57, 0.8, 34.46], [3.43, 2.57, 33.87], [3.43, 0.8, 32.53], [2.28, 2.57, 31.93], [4.57, 0.8, 30.61], [3.43, 2.57, 30.03], [3.43, 0.82, 28.68], [2.26, 2.58, 28.04], [0.01, 0.8, 26.73], [3.45, 2.58, 26.23], [1.14, 4.35, 36.36], [4.57, 6.11, 35.81], [2.28, 4.34, 34.46], [1.14, 6.11, 33.87], [1.14, 4.34, 32.53], [4.57, 6.11, 31.93], [2.28, 4.34, 30.61], [1.14, 6.11, 30.03], [1.14, 4.36, 28.68], [4.53, 6.11, 28.06], [2.29, 4.36, 26.79], [1.12, 6.12, 26.24], [1.14, 0.81, 36.36], [4.57, 2.57, 35.81], [2.28, 0.8, 34.46], [1.14, 2.57, 33.87], [1.14, 0.8, 32.53], [4.57, 2.57, 31.93], [2.28, 0.8, 30.61], [1.14, 2.57, 29.99], [1.14, 0.79, 28.68], [0.04, 2.57, 28.06], [2.28, 0.82, 26.79], [1.2, 2.61, 25.92]], "relaxed_positions_A": [[1.49, 4.34, 6.84], [3.08, 0.8, 6.84], [4.49, 7.06, 7.75], [0.08, 3.52, 7.75], [2.36, 1.7, 7.54], [2.21, 5.24, 7.54], [0.96, 1.72, 7.51], [3.61, 5.26, 7.51], [3.01, 2.64, 8.38], [1.56, 6.18, 8.38], [3.87, 0.25, 9.55], [0.7, 3.79, 9.55], [2.31, 2.92, 10.26], [2.26, 6.46, 10.26], [0.0, 4.7, 10.31], [4.57, 1.16, 10.31], [3.2, 4.7, 10.26], [1.37, 1.16, 10.26], [0.69, 5.59, 11.09], [3.88, 2.05, 11.09], [1.6, 3.22, 12.13], [2.97, 6.76, 12.13], [4.57, 5.88, 12.93], [4.57, 2.34, 12.93], [2.29, 0.57, 12.93], [2.29, 4.11, 12.93], [0.91, 0.57, 12.93], [3.66, 4.11, 12.93], [2.97, 1.46, 13.72], [1.6, 5.0, 13.72], [3.88, 6.18, 14.77], [0.69, 2.64, 14.77], [2.29, 1.76, 15.56], [2.29, 5.3, 15.56], [4.57, 3.53, 15.56], [4.57, 7.07, 15.56], [3.19, 3.53, 15.56], [1.38, 7.07, 15.56], [0.69, 4.42, 16.36], [3.88, 0.88, 16.36], [1.6, 2.05, 17.41], [2.97, 5.59, 17.41], [4.57, 4.71, 18.2], [4.57, 1.17, 18.2], [2.29, 6.48, 18.2], [2.29, 2.94, 18.2], [0.91, 6.48, 18.2], [3.66, 2.94, 18.2], [2.97, 0.29, 19.0], [1.6, 3.83, 19.0], [3.87, 5.0, 20.03], [0.68, 1.49, 20.05], [2.27, 0.6, 20.8], [2.26, 4.11, 20.86], [-0.0, 2.39, 20.87], [4.57, 5.88, 20.81], [3.19, 2.36, 20.86], [1.37, 5.89, 20.83], [0.67, 3.27, 21.67], [3.87, 6.79, 21.58], [1.61, 0.84, 22.67], [2.98, 4.41, 22.7], [-0.03, 3.61, 23.67], [4.57, 0.04, 23.36], [2.35, 5.33, 23.5], [2.27, 1.74, 23.48], [0.99, 5.4, 23.56], [3.64, 1.76, 23.53], [3.14, 6.2, 24.23], [1.53, 2.6, 24.23], [3.48, 4.27, 36.19], [2.34, 6.04, 35.65], [4.63, 4.26, 34.29], [3.49, 6.03, 33.71], [3.49, 4.27, 32.37], [2.34, 6.03, 31.77], [4.63, 4.26, 30.45], [3.49, 6.03, 29.83], [3.48, 4.25, 28.5], [2.37, 6.06, 27.93], [4.64, 4.27, 26.49], [3.43, 6.13, 25.84], [3.48, 0.73, 36.19], [2.34, 2.5, 35.65], [4.63, 0.73, 34.29], [3.49, 2.5, 33.71], [3.49, 0.73, 32.37], [2.34, 2.5, 31.77], [4.63, 0.73, 30.45], [3.5, 2.5, 29.85], [3.49, 0.75, 28.54], [2.34, 2.52, 27.91], [0.05, 0.75, 26.6], [3.53, 2.52, 26.09], [1.2, 4.27, 36.19], [4.63, 6.04, 35.65], [2.34, 4.26, 34.29], [1.2, 6.03, 33.71], [1.2, 4.27, 32.37], [4.63, 6.03, 31.77], [2.34, 4.26, 30.45], [1.19, 6.03, 29.87], [1.21, 4.29, 28.53], [4.56, 6.03, 27.89], [2.33, 4.31, 26.66], [1.17, 6.08, 26.15], [1.2, 0.73, 36.19], [4.63, 2.5, 35.65], [2.34, 0.73, 34.29], [1.2, 2.5, 33.71], [1.2, 0.73, 32.37], [4.63, 2.5, 31.77], [2.34, 0.73, 30.45], [1.19, 2.5, 29.84], [1.2, 0.72, 28.51], [0.11, 2.51, 27.89], [2.35, 0.76, 26.68], [1.26, 2.51, 25.85]], "largest_force_eV_per_A": 0.104}, "run_times": ["structure search with the learned potential PET-MAD and D3 (118 atoms): 423 s on 16 vCPUs (AMD EPYC).", "r²SCAN+rVV10 potentials and edges of a bulk crystal in our DFT code (10 atoms): 4 s on 16 vCPUs (AMD EPYC).", "HSE06 band edges of a bulk crystal in our DFT code (10 atoms): 15 s on 16 vCPUs (Intel Xeon).", "r²SCAN+rVV10 relaxation of a slab in our DFT code, 3 runs (48 to 118 atoms): 34 to 477 s each on 16 vCPUs (AMD EPYC, Intel Xeon).", "r²SCAN+rVV10 single point of a slab in our DFT code, 3 runs (48 to 118 atoms): 38 to 146 s each on 16 vCPUs (AMD EPYC)."]}